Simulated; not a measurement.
{"material": "Pm-3m Mg₃NF₃(100) on F-43m ZnTe(110)", "family": "junctions of semiconductors and insulators", "design": {"substrate": "ZnTe", "film": "Mg3NF3", "fit": 1}, "method": "One abrupt interface between two stoichiometric slabs in vacuum, at 0 K, with the film strained to the substrate. Indices are on the axes of each space group's standard setting. Each crystal was relaxed beforehand in r²SCAN+rVV10 in VASP. The learned potential PET-MAD ranked its faces and endings, and with D3 chose the arrangement, and but for magnetic metals and some other magnets set the film's thinning and inner displacements and each slab's far face, which DFT holds as they are. r²SCAN+rVV10 in our DFT code (PAW, 480 eV, dipole correction) relaxed up to 6 Å on each side of the interface, and the same atoms of each slab alone, for up to three pairs of endings. The values are those of the pair with the highest work of separation less the cost of its two cuts, which is the potential's less what the bare slabs gain in DFT. Band edges are those of the unstrained bulk crystals in HSE06, plus any spin–orbit shift from r²SCAN in VASP, lined up by the atoms' potentials in each slab's middle, and followed to the interface along any field there.", "check_against_measurements": {"summary": "The valence offsets were compared with published measurements on 103 pairs, whatever face was measured, and the conduction offsets on 40, many of them derived from measured gaps. They were 0.91 and 0.93 eV off (root mean square). Half of the valence offsets were within 0.38 eV, but 19 missed by over 1 eV, and the worst by 3.9 eV. Sorted afterwards, those with a face that is said to be made neutral by a partly filled plane, or with a warning of a field, did no better than predicting no change, and those with a gap of over 6 eV were about 1.2 eV off. The work and the dipole are unchecked. About a fifth of the library was added after this comparison: most of its magnets, ordered alloys and semimetals, every crystal of over 24 atoms, and those with Pr, Nd or a noble gas.", "properties": {"valence offset": {"bar": "missed, with a mean error in a change of 0.92 eV, against a bar of 0.35 and 1.76 for predicting no change", "least_change_taken_as_resolved": "0.95 eV"}, "conduction offset": {"bar": "missed, with a mean error in a change of 0.70 eV, against a bar of 0.35 and 1.42 for predicting no change", "least_change_taken_as_resolved": "0.95 eV"}}}, "known_limit": "Our DFT code often warns that a k-mesh, which is shifted off Γ, lacks the crystal's symmetry. For 107 bulk crystals with that warning, the HSE06 gaps were within 0.1 eV of VASP's. Its effect on the slabs is untested.", "warnings": ["Nothing tests how far the two crystals would react in time, or whether this interface could be grown. Other faces, endings or oxygen contents can give very different values."], "substrate": {"formula": "ZnTe", "space_group": "F-43m", "lattice_lengths_A": [6.085, 6.085, 6.085], "face": "(110)", "cells_in_the_ending": 1, "outer_planes_before_relaxing": "ZnTe, ZnTe at 2.2 Å", "on_the_relaxed_bare_face": "each element's outermost atom lies at a depth of 0.0 Å for Te and 0.7 Å for Zn", "hse06_gap_eV": 2.03, "r2scan_rvv10_gap_without_spin_orbit_coupling_eV": 1.83, "spin_orbit_coupling_included": true, "bare_ionisation_energy_eV": 5.37, "bare_electron_affinity_eV": 3.34}, "film": {"formula": "Mg3NF3", "space_group": "Pm-3m", "lattice_lengths_A": [4.181, 4.181, 4.181], "face": "(100)", "cells_in_the_ending": 1, "outer_planes_before_relaxing": "Mg₂NF, MgF₂ at 2.1 Å", "on_the_relaxed_bare_face": "each element's outermost atom lies at a depth of 0.0 Å for F, 0.2 Å for Mg and 0.3 Å for N", "note": "The lattice lengths are the unstrained crystal's, and the bare levels the strained film's.", "hse06_gap_eV": 5.48, "r2scan_rvv10_gap_without_spin_orbit_coupling_eV": 4.52, "spin_orbit_coupling_included": false, "bare_ionisation_energy_eV": 6.02, "bare_electron_affinity_eV": 0.54}, "fit": "3 cells of Mg₃NF₃(100) on 2 of ZnTe(110), with [010] along [1-10], in 52.4 Å² and 141 atoms; the film is strained by +2.9% and −3.0% in the plane and +0.3% along its normal", "values": {"valence_offset_eV": -2.21, "conduction_offset_eV": 1.24, "work_of_separation_J_per_m2": 0.46, "shortest_distance_across_A": 2.1, "interface_dipole_eV": -1.56, "alignment": "straddling (type I), with the lower conduction edge in ZnTe and the higher valence edge in ZnTe"}, "standard_errors": {}, "definitions": {"valence_offset_eV": "The film's valence edge less the substrate's.", "conduction_offset_eV": "The film's conduction edge less the substrate's.", "work_of_separation_J_per_m2": "The energy to part the interface into two relaxed slabs, with the film still strained.", "shortest_distance_across_A": "The shortest distance between an atom of the substrate and one of the film.", "interface_dipole_eV": "How far joining raises the film's levels against the substrate's, from where a common vacuum level puts them."}, "search": ["the learned potential PET-MAD, with D3's dispersion, relaxed 32 placings of 2 pairs of endings, and has a work of separation of 0.50 J/m² for this one", "ZnTe ends, before relaxing and in one cell of its face, in ZnTe, ZnTe at 2.2 Å", "Mg₃NF₃ ends, before relaxing and in one cell of its face, in Mg₂NF, MgF₂ at 2.1 Å"], "other_endings": ["in the same DFT with Mg₃NF₃ ending in MgF₂, Mg₂NF at 2.1 Å, which ranks 0.23 J/m² behind: valence offset +0.37 eV, conduction offset +3.82 eV, dipole +0.35 eV and work of separation 0.23 J/m², with a bare ionisation energy of 5.35 eV for Mg₃NF₃ and F–Te nearest across (its joined cell's furthest atom, of Zn, moved 0.65 Å)"], "bonding": "shortest distance across 2.10 Å (N–Zn, the film's atom first); contacts within 1.17 times their covalent radii and 0.7 Å of both atoms' shortest: N–Zn 3.8 per nm² at 2.10–2.14 Å, Mg–Zn 1.9 per nm² at 2.72 Å, Mg–Te 3.8 per nm² at 3.00–3.02 Å", "structure": {"cell_A": [[4.303, 0.0, 0.0], [0.0, 12.171, 0.0], [0.0, 0.0, 51.84]], "symbols": "Zn Te Zn Te Zn Te Zn Te Zn Te Zn Te Zn Te Zn Te Zn Te Zn Te Zn Te Zn Te Zn Te Zn Te Zn Te Zn Te Zn Te Zn Te Mg F F Mg Mg N F Mg F F Mg Mg N F Mg F F Mg Mg N F Mg F F Mg Mg N F Mg F F Mg Mg N F Mg F F Mg Mg N F Mg F F Mg Mg N F Mg F F Mg Mg N F Mg F F Mg Mg N F Mg F F Mg Mg N F Mg F F Mg Mg N F Mg F F Mg Mg N F Mg F F Mg Mg N F Mg F F Mg Mg N F Mg F F Mg Mg N F", "substrate_atoms": 36, "positions_from_the_learned_potential_A": [[4.3, 11.7, 7.3], [2.15, 4.4, 6.57], [2.15, 3.06, 8.83], [4.3, 1.53, 8.93], [0.0, 6.07, 11.08], [2.15, 4.55, 11.04], [2.15, 3.04, 13.2], [0.0, 1.52, 13.2], [0.0, 0.0, 15.35], [2.15, 4.56, 15.35], [2.15, 3.04, 17.51], [0.0, 1.52, 17.51], [0.0, 12.04, 19.6], [2.15, 4.76, 19.5], [2.16, 2.97, 21.32], [0.0, 1.56, 21.6], [0.0, 0.6, 24.05], [2.16, 4.17, 23.6], [4.3, 5.62, 7.3], [2.15, 10.49, 6.57], [2.15, 9.14, 8.83], [4.3, 7.61, 8.93], [0.0, 12.16, 11.08], [2.15, 10.63, 11.04], [2.15, 9.13, 13.2], [0.0, 7.61, 13.2], [0.0, 6.09, 15.35], [2.15, 10.65, 15.35], [2.15, 9.13, 17.51], [0.0, 7.61, 17.51], [4.3, 6.26, 19.82], [2.15, 10.54, 19.68], [2.16, 9.17, 21.98], [0.0, 7.59, 22.18], [0.0, 5.57, 24.11], [2.15, 11.09, 23.79], [0.0, 5.39, 45.16], [4.3, 7.42, 45.27], [2.15, 5.39, 45.19], [2.15, 5.39, 43.13], [4.3, 7.42, 43.14], [0.0, 5.39, 43.11], [2.16, 7.42, 43.09], [0.01, 5.39, 41.02], [0.0, 7.42, 41.02], [2.16, 5.39, 41.01], [2.16, 5.39, 38.92], [0.01, 7.42, 38.92], [0.01, 5.39, 38.92], [2.16, 7.42, 38.92], [0.01, 5.39, 36.82], [0.01, 7.42, 36.82], [2.16, 5.39, 36.82], [2.16, 5.39, 34.72], [0.01, 7.42, 34.72], [0.01, 5.39, 34.72], [2.16, 7.42, 34.72], [0.01, 5.39, 32.62], [0.01, 7.42, 32.62], [2.16, 5.39, 32.62], [2.16, 5.39, 30.53], [0.01, 7.41, 30.53], [0.01, 5.38, 30.51], [2.16, 7.4, 30.56], [0.0, 5.38, 28.4], [0.0, 7.36, 28.44], [2.16, 5.42, 28.38], [2.16, 5.39, 26.32], [4.3, 7.49, 26.31], [0.0, 5.44, 26.21], [2.16, 7.41, 26.14], [0.0, 1.33, 45.16], [4.3, 3.36, 45.27], [2.15, 1.33, 45.19], [2.15, 1.33, 43.13], [4.3, 3.36, 43.14], [0.0, 1.33, 43.11], [2.16, 3.36, 43.09], [0.01, 1.33, 41.02], [0.0, 3.36, 41.02], [2.16, 1.33, 41.01], [2.16, 1.33, 38.92], [0.01, 3.36, 38.92], [0.01, 1.33, 38.92], [2.16, 3.36, 38.92], [0.01, 1.33, 36.82], [0.01, 3.36, 36.82], [2.16, 1.33, 36.82], [2.16, 1.33, 34.72], [0.01, 3.36, 34.72], [0.01, 1.33, 34.72], [2.16, 3.36, 34.72], [0.01, 1.33, 32.62], [0.01, 3.36, 32.62], [2.16, 1.33, 32.62], [2.16, 1.34, 30.52], [0.01, 3.36, 30.53], [0.01, 1.35, 30.52], [2.16, 3.37, 30.51], [0.0, 1.36, 28.42], [0.0, 3.36, 28.31], [2.16, 1.4, 28.4], [2.16, 1.3, 26.29], [0.01, 3.36, 26.12], [0.0, 1.29, 26.06], [2.15, 3.32, 26.59], [0.0, 9.45, 45.16], [4.3, 11.48, 45.27], [2.15, 9.44, 45.19], [2.15, 9.45, 43.13], [4.3, 11.47, 43.14], [0.0, 9.45, 43.11], [2.16, 11.47, 43.09], [0.01, 9.45, 41.02], [0.0, 11.48, 41.02], [2.16, 9.45, 41.01], [2.16, 9.45, 38.92], [0.01, 11.48, 38.92], [0.01, 9.45, 38.92], [2.16, 11.48, 38.92], [0.01, 9.45, 36.82], [0.01, 11.48, 36.82], [2.16, 9.45, 36.82], [2.16, 9.45, 34.72], [0.01, 11.48, 34.72], [0.01, 9.45, 34.72], [2.16, 11.48, 34.72], [0.01, 9.45, 32.62], [0.01, 11.48, 32.62], [2.16, 9.45, 32.62], [2.16, 9.44, 30.54], [0.01, 11.48, 30.52], [0.01, 9.45, 30.54], [2.16, 11.49, 30.52], [0.0, 9.42, 28.47], [0.0, 11.54, 28.46], [2.16, 9.37, 28.5], [2.15, 9.5, 26.31], [0.01, 11.4, 26.39], [0.0, 9.43, 26.44], [2.15, 11.54, 26.8]], "relaxed_positions_A": [[4.3, 11.7, 7.3], [2.15, 4.4, 6.57], [2.15, 3.06, 8.83], [4.3, 1.53, 8.93], [0.0, 6.07, 11.08], [2.15, 4.55, 11.04], [2.15, 3.04, 13.2], [0.0, 1.52, 13.2], [0.0, 0.0, 15.35], [2.15, 4.56, 15.35], [2.15, 3.04, 17.51], [0.0, 1.52, 17.51], [0.0, 12.04, 19.6], [2.15, 4.78, 19.5], [2.15, 2.97, 21.28], [0.0, 1.56, 21.58], [0.0, 0.62, 24.06], [2.15, 4.15, 23.59], [4.3, 5.62, 7.3], [2.15, 10.49, 6.57], [2.15, 9.14, 8.83], [4.3, 7.61, 8.93], [0.0, 12.16, 11.08], [2.15, 10.63, 11.04], [2.15, 9.13, 13.2], [0.0, 7.61, 13.2], [0.0, 6.09, 15.35], [2.15, 10.65, 15.35], [2.15, 9.13, 17.51], [0.0, 7.61, 17.51], [4.3, 6.27, 19.82], [2.15, 10.53, 19.69], [2.15, 9.17, 21.98], [0.0, 7.59, 22.2], [0.0, 5.54, 24.13], [2.16, 11.13, 23.77], [0.0, 5.39, 45.18], [4.3, 7.42, 45.29], [2.15, 5.39, 45.21], [2.15, 5.39, 43.14], [4.3, 7.42, 43.15], [0.0, 5.39, 43.12], [2.15, 7.42, 43.1], [0.01, 5.39, 41.03], [0.0, 7.42, 41.03], [2.15, 5.39, 41.03], [2.16, 5.39, 38.93], [0.01, 7.42, 38.93], [0.01, 5.39, 38.93], [2.16, 7.42, 38.93], [0.01, 5.39, 36.84], [0.01, 7.42, 36.84], [2.16, 5.39, 36.84], [2.16, 5.39, 34.74], [0.01, 7.42, 34.74], [0.01, 5.39, 34.74], [2.16, 7.42, 34.74], [0.01, 5.39, 32.64], [0.01, 7.42, 32.64], [2.16, 5.39, 32.64], [2.16, 5.39, 30.53], [0.01, 7.41, 30.54], [0.01, 5.38, 30.52], [2.16, 7.4, 30.57], [0.0, 5.37, 28.41], [0.0, 7.36, 28.45], [2.16, 5.42, 28.39], [2.16, 5.39, 26.33], [4.31, 7.49, 26.32], [0.0, 5.44, 26.23], [2.16, 7.4, 26.15], [0.0, 1.33, 45.18], [4.3, 3.36, 45.29], [2.15, 1.33, 45.21], [2.15, 1.33, 43.14], [4.3, 3.36, 43.15], [0.0, 1.33, 43.12], [2.15, 3.36, 43.1], [0.01, 1.33, 41.03], [0.0, 3.36, 41.03], [2.15, 1.33, 41.03], [2.16, 1.33, 38.93], [0.01, 3.36, 38.93], [0.01, 1.33, 38.93], [2.16, 3.36, 38.93], [0.01, 1.33, 36.84], [0.01, 3.36, 36.84], [2.16, 1.33, 36.84], [2.16, 1.33, 34.74], [0.01, 3.36, 34.74], [0.01, 1.33, 34.74], [2.16, 3.36, 34.74], [0.01, 1.33, 32.64], [0.01, 3.36, 32.64], [2.16, 1.33, 32.64], [2.16, 1.34, 30.53], [0.01, 3.36, 30.54], [0.01, 1.35, 30.53], [2.16, 3.37, 30.52], [0.01, 1.35, 28.43], [0.01, 3.35, 28.32], [2.16, 1.4, 28.41], [2.16, 1.3, 26.3], [0.01, 3.36, 26.14], [0.0, 1.29, 26.09], [2.16, 3.33, 26.58], [0.0, 9.44, 45.18], [4.3, 11.47, 45.29], [2.15, 9.44, 45.21], [2.15, 9.44, 43.14], [4.3, 11.47, 43.15], [0.0, 9.44, 43.12], [2.15, 11.47, 43.1], [0.01, 9.44, 41.03], [0.0, 11.47, 41.03], [2.15, 9.45, 41.03], [2.16, 9.45, 38.93], [0.01, 11.47, 38.93], [0.01, 9.45, 38.93], [2.16, 11.47, 38.93], [0.01, 9.45, 36.84], [0.01, 11.47, 36.84], [2.16, 9.45, 36.84], [2.16, 9.45, 34.74], [0.01, 11.47, 34.74], [0.01, 9.45, 34.74], [2.16, 11.47, 34.74], [0.01, 9.45, 32.64], [0.01, 11.47, 32.64], [2.16, 9.45, 32.64], [2.16, 9.44, 30.55], [0.01, 11.48, 30.53], [0.01, 9.44, 30.56], [2.16, 11.49, 30.54], [0.01, 9.43, 28.48], [0.0, 11.54, 28.47], [2.16, 9.37, 28.52], [2.16, 9.5, 26.32], [0.01, 11.39, 26.39], [0.0, 9.43, 26.46], [2.16, 11.54, 26.79]], "largest_force_eV_per_A": 0.04}, "run_times": ["structure search with the learned potential PET-MAD and D3 (141 atoms): 338 s on 16 vCPUs (AMD EPYC).", "r²SCAN+rVV10 potentials and edges of a bulk crystal in our DFT code, 2 runs (2 to 7 atoms): 4 to 17 s each on 16 vCPUs (AMD EPYC, Intel Xeon).", "HSE06 band edges of a bulk crystal in our DFT code, 2 runs (2 to 7 atoms): 4 to 26 s each on 16 vCPUs (Intel Xeon).", "r²SCAN+rVV10 relaxation of a slab in our DFT code, 5 runs (36 to 141 atoms): 25 to 1,531 s each on 16 vCPUs (Intel Xeon).", "r²SCAN+rVV10 single point of a slab in our DFT code, 5 runs (36 to 141 atoms): 48 to 240 s each on 16 vCPUs (Intel Xeon)."]}